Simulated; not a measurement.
{"film": "amorphous In–Ga–Zn oxide (In:Ga:Zn = 5:1:3)", "defect": "two H in an oxygen vacancy", "series": "Pairs of H in oxygen vacancies in amorphous In–Ga–Zn oxide (In:Ga:Zn = 5:1:3), from site to site", "method": "Plane-wave PAW DFT in our DFT code, at the one k-point (¼, ¼, ¼) and at the film's own fixed lattice. r²SCAN found the structures, with the middle of a smooth cutoff at 330 eV in the searches and then at 540 eV. HSE06, DD-PBE0 and HISS are single points at those structures, at 510 eV. DD-PBE0 has 1/ε∞ = 0.255 of exact exchange, by the film's calculated ε∞, and HISS is a double range-separated hybrid. An even number of electrons was relaxed without spin, and then tested for a lower magnetic state in r²SCAN, but in the hybrids only at saddles with a narrow gap. \"HSE06, relaxed\" is no single point, but has each structure converged again in HSE06. At each charge DFT relaxed starting structures about the site, and for a full shell that stayed there a learned potential proposed more. The lowest form at the site was taken, which needn't be the lowest in the cell. Where hops were searched, it then settled, step by step, into any lower minimum that it reaches with its electrons kept, either over less than 0.2 eV or, if that minimum is no hop away, by a way no higher than its lowest hop. Values are for the settled form unless they say otherwise. At charge 0 only forms with both H on metals were searched, and others may lie lower. At +2, which was searched less widely, the pair is H₂, or one H on metal with a hydroxyl near it. A hop moves an O or H by over 1.5 Å to another site, or changes what an H is bonded to. It keeps any trapped electrons at every minimum and saddle on its way, and in r²SCAN has a barrier back of at least 0.15 eV. Its barrier is r²SCAN's highest saddle over the start, with no zero-point energy or correction for images. Where it has several, those within 0.1 eV of that one were tested too, and some lower ones, as where its prefactor is large. Its rate adds the waiting time over any of them that lengthens the wait by a quarter or more in some method. An untested one may still be the slowest. A rate is along that one way, and counts no time in any minimum but the start. A hop's end may fall further. A single hop may be undone, so these aren't the activation energies of diffusion. Climbing-image nudged elastic bands (NEBs) ran towards the likeliest neighbouring minima. A saddle was sought at each hump, and any that converged was relaxed down both sides, until saddles, or NEBs with no hump, joined the two ends, or a few rounds had run. The lowest hops found are given, with each sort of end in turn. Rates are from harmonic transition-state theory with quantum modes and no thermal expansion, times Skodje and Truhlar's tunnelling factor for a parabolic barrier. A prefactor is one saddle's rate divided by exp(−barrier/kT), so it includes the zero-point energy, which the barrier leaves out. Every method's rate has r²SCAN's prefactor, in which any other mode within 15 cm⁻¹ of zero counts as 15. The modes are the whole cell's, at the lower cutoff. Structures and charges are r²SCAN's. In, Ga and Zn count as bonded to O within 2.65, 2.35 and 2.5 Å, and to H within 2.45, 2.2 and 2.25. A bond to O is broken or made if it passes that by 0.15 Å on both sides. Coordinates are in Å from the O, the vacant site, the H or the middle of two H.", "film's_making": "The film is modelled by 6 cubic, periodic and stoichiometric cells of 168 atoms, with no surface and no hydrogen of their own. A learned potential cooled each from a melt, at 10 K/ps from 1,900 to 700 K, at no pressure. 2 more of this film's cells were dropped for beginning to crystallise. r²SCAN relaxed the cells to zero pressure, though a cube keeps a shear stress of about 1 GPa, and aged them: it put a vacancy (neutral, and +2) or a proton at each O, or a hydride beside each metal atom, relaxed, undid that and relaxed again, and kept any form that was over 0.04 eV lower with no O–O or metal–metal bond. A wider search can still find lower ones. A sputtered or ALD film isn't made so, and its structure may differ.", "known_errors": "At 34 sites r²SCAN's search was repeated with twice the effort and another seed. Of their 50 lowest barriers, 37 stayed within 0.05 eV. The rest moved by a median of 24%, and three several-fold, mostly as the defect began in another form. At the full cutoff and with opposite finite differences, 12 hops' r²SCAN prefactors moved by 0.08 of a decade (root mean square; 20%), but the harmonic approximation itself wasn't tested. Converged again in cells eight times as large, in r²SCAN at the lower cutoff, 61 barriers moved by 0.10 eV (root mean square; 12% of their mean), and most where the defect rearranges the film widely. Nine more had saddles whose filled level lay over r²SCAN's conduction edge or within 0.3 eV of it, and at least four of those ionised. Even with their electrons kept at the defect, the nine fell by 25% on average (17% in HSE06 at those structures), and two by over 75%. At the same structures, 31 r²SCAN barriers differed in VASP by 0.05 eV (root mean square; 6%). Against the RPA at the same structures, 36 barriers of defects with H were on average 12% lower in r²SCAN, and 7 to 8% in HSE06 and DD-PBE0, while HISS's scattered by 12%. For 24 of bare vacancies, the root mean square difference was 5% in HSE06 and DD-PBE0, 10% in r²SCAN and 14% in HISS.", "lab_check": "We found no measured barrier or rate that is known to be this defect's, so these values are unchecked. Models of films' anneals and transistors' drift that were built on like calculations have missed their tests against measurements.", "cell": {"atoms": "In40 Ga8 Zn24 O96", "side_Å": 12.96, "film's_density_g/cm³": 6.31}, "site": "cell 3, site 164 (In3Ga), an O that was chosen at random, apart from its cell's others", "charges": [{"charge": "0", "start": {"vacant_O_site_in_the_perfect_film": {"its_metals_(and_how_many_O_each_has)": "Ga at 1.88 Å (5 O), In at 2.16 Å (6 O), In at 2.18 Å (5 O), In at 2.23 Å (6 O)", "Bader_charge_e": -1.32, "electron's_potential_energy_over_the_mean_at_O_eV": 0.14}, "hydrogen_is": "two H on metals", "hydrogen": [{"nearest_O_Å": 2.369, "its_metals": "In at 1.71 Å (3 O), In at 2.39 Å (5 O)", "other_H_Å": 2.622, "Bader_charge_e": -0.33}, {"nearest_O_Å": 2.61, "its_metals": "Ga at 1.66 Å (4 O), In at 2.39 Å (3 O), In at 2.44 Å (5 O)", "other_H_Å": 2.622, "Bader_charge_e": -0.52}]}, "search": "31 relaxations at neighbouring places, 15 NEBs and 12 saddles", "ionising": "It can give electrons to the conduction band, as it becomes one H on metal and a hydroxyl. In r²SCAN the lowest such way found has its top 0.98 eV over the start. That is only an upper bound, and has no rate, since the band lies well over its true edge at this k-point.", "hops": [{"hop": "H moves among the metals", "saddles_on_the_way": 1, "H_moves_Å": [3.79, 0.24], "film's_change": {"furthest_move": "O by 0.89 Å", "move_over_0.5_Å": "6 O and 1 In", "bonds_broken": "4 In–O and 1 Zn–O", "bonds_made": "3 In–O"}, "saddle": {"its_unstable_mode_moves_most": "H", "hydrogen": [{"nearest_O_Å": 2.261, "its_metals": "In at 1.76 Å (4 O), In at 2.43 Å (5 O)", "other_H_Å": 2.702, "Bader_charge_e": -0.35}, {"nearest_O_Å": 2.532, "its_metals": "Ga at 1.72 Å (4 O), In at 2.16 Å (5 O), In at 2.41 Å (4 O)", "other_H_Å": 2.702, "Bader_charge_e": -0.54}], "atoms_within_3.5_Å_of_the_moving_H_xyz": "H 0.00 0.00 0.00; In -1.34 0.44 -1.05; O 2.00 -0.77 -0.71; In 0.37 -2.18 -1.02; O -1.11 0.01 2.20; O -1.74 -1.73 -0.38; O -0.10 2.03 -1.71; H 0.08 -0.74 -2.60; O 1.86 0.29 2.19; Zn -2.39 -1.10 1.35; Ga 2.76 -0.70 0.95; Ga 0.39 -0.51 2.99; O -2.28 2.06 0.05; Zn -1.64 1.82 1.95; In 2.04 1.99 -1.65", "imaginary_wavenumber_cm⁻¹": 91}, "end": {"hydrogen_is": "two H on metals", "hydrogen": [{"nearest_O_Å": 2.502, "its_metals": "Zn at 1.69 Å (4 O), In at 2.12 Å (5 O)", "other_H_Å": 4.732, "Bader_charge_e": -0.45}, {"nearest_O_Å": 2.537, "its_metals": "Ga at 1.71 Å (4 O), In at 2.10 Å (5 O), In at 2.44 Å (5 O)", "other_H_Å": 4.732, "Bader_charge_e": -0.52}]}, "end_over_the_start_eV": {"r²SCAN": 0.11, "HSE06": 0.18, "DD-PBE0": 0.19, "HISS": 0.28, "HSE06, relaxed": 0.18}, "barrier_eV": {"r²SCAN": 0.81, "HSE06": 0.84, "DD-PBE0": 0.85, "HISS": 0.97, "HSE06, relaxed": 0.83}, "barrier's_range_across_methods": {"eV": 0.16, "percent_of_their_mean": 18}, "zero-point_change_eV": -0.01, "rates": {"100 °C": {"prefactor_THz": 4.0, "log10_of_the_rate_per_second": {"r²SCAN": 1.6, "HSE06": 1.2, "DD-PBE0": 1.1, "HISS": -0.5, "HSE06, relaxed": 1.3}, "range_in_decades": 2.1, "H's_rate_over_D's": 1.1}, "250 °C": {"prefactor_THz": 3.7, "log10_of_the_rate_per_second": {"r²SCAN": 4.7, "HSE06": 4.4, "DD-PBE0": 4.4, "HISS": 3.2, "HSE06, relaxed": 4.5}, "range_in_decades": 1.5, "H's_rate_over_D's": 1.1}, "400 °C": {"prefactor_THz": 3.6, "log10_of_the_rate_per_second": {"r²SCAN": 6.5, "HSE06": 6.2, "DD-PBE0": 6.2, "HISS": 5.3, "HSE06, relaxed": 6.3}, "range_in_decades": 1.2, "H's_rate_over_D's": 1.1}}}, {"hop": "H moves among the metals", "saddles_on_the_way": 2, "H_moves_Å": [2.66, 2.9], "film's_change": {"furthest_move": "O by 1.18 Å", "move_over_0.5_Å": "6 O and 1 In", "bonds_broken": "7 In–O and 2 Zn–O", "bonds_made": "3 In–O and 1 Zn–O"}, "saddle": {"its_unstable_mode_moves_most": "H", "hydrogen": [{"nearest_O_Å": 2.34, "its_metals": "In at 1.76 Å (3 O), In at 2.04 Å (5 O)", "other_H_Å": 2.614, "Bader_charge_e": -0.36}, {"nearest_O_Å": 2.563, "its_metals": "In at 1.79 Å (4 O), In at 2.03 Å (3 O)", "other_H_Å": 2.614, "Bader_charge_e": -0.44}], "atoms_within_3.5_Å_of_the_moving_H_xyz": "H 0.00 0.00 0.00; In -1.58 -0.09 -0.83; In 0.52 -0.78 1.80; O -0.43 -2.38 0.85; O -0.32 1.07 -2.31; H 0.61 0.87 2.39; Ga 1.36 1.73 -1.74; O 2.35 0.01 -1.55; O 2.34 -1.30 0.91; O -2.35 1.55 0.27; In -1.09 1.94 2.02; O -1.91 0.01 2.51; Zn 2.31 -1.89 -1.03; O -3.05 -1.23 0.52; O 2.44 2.36 -0.38", "imaginary_wavenumber_cm⁻¹": 95}, "end": {"hydrogen_is": "two H on metals", "hydrogen": [{"nearest_O_Å": 2.606, "its_metals": "Ga at 1.75 Å (4 O), In at 2.16 Å (4 O)", "other_H_Å": 2.762, "Bader_charge_e": -0.54}, {"nearest_O_Å": 2.507, "its_metals": "Zn at 1.73 Å (3 O), In at 1.78 Å (4 O)", "other_H_Å": 2.762, "Bader_charge_e": -0.41}]}, "end_over_the_start_eV": {"r²SCAN": 0.46, "HSE06": 0.51, "DD-PBE0": 0.51, "HISS": 0.6, "HSE06, relaxed": 0.49}, "barrier_eV": {"r²SCAN": 0.83, "HSE06": 0.81, "DD-PBE0": 0.82, "HISS": 0.81, "HSE06, relaxed": 0.81}, "barrier's_range_across_methods": {"eV": 0.02, "percent_of_their_mean": 2}, "zero-point_change_eV": 0.01, "rates": {"100 °C": {"prefactor_THz": 7.1, "log10_of_the_rate_per_second": {"r²SCAN": 1.7, "HSE06": 1.9, "DD-PBE0": 1.8, "HISS": 1.9, "HSE06, relaxed": 1.9}, "range_in_decades": 0.2, "H's_rate_over_D's": 1.0}, "250 °C": {"prefactor_THz": 8.1, "log10_of_the_rate_per_second": {"r²SCAN": 5.0, "HSE06": 5.1, "DD-PBE0": 5.0, "HISS": 5.1, "HSE06, relaxed": 5.1}, "range_in_decades": 0.2, "H's_rate_over_D's": 1.0}, "400 °C": {"prefactor_THz": 8.6, "log10_of_the_rate_per_second": {"r²SCAN": 6.7, "HSE06": 6.8, "DD-PBE0": 6.8, "HISS": 6.9, "HSE06, relaxed": 6.9}, "range_in_decades": 0.1, "H's_rate_over_D's": 1.0}}}, {"hop": "from two H on metals to H₂", "saddles_on_the_way": 1, "H_moves_Å": [2.82, 0.78], "film's_change": {"furthest_move": "Ga by 0.84 Å", "move_over_0.5_Å": "1 Ga and 2 O", "bonds_broken": "1 In–O and 1 Zn–O", "bonds_made": "1 Ga–O and 1 Zn–O"}, "saddle": {"its_unstable_mode_moves_most": "H", "hydrogen": [{"nearest_O_Å": 2.418, "its_metals": "In at 1.86 Å (3 O), In at 2.12 Å (5 O)", "other_H_Å": 1.02, "Bader_charge_e": -0.14}, {"nearest_O_Å": 2.516, "its_metals": "Ga at 1.63 Å (4 O)", "other_H_Å": 1.02, "Bader_charge_e": -0.33}], "atoms_within_3.5_Å_of_the_moving_H_xyz": "H 0.00 0.00 0.00; H 0.11 0.46 -0.90; In 0.12 -1.62 0.90; In -1.57 1.06 0.96; O 2.19 0.59 0.85; Ga 0.69 0.78 -2.40; O -0.26 2.60 0.38; O -1.05 -2.59 -0.69; O -2.71 0.62 -0.87; O 1.83 -2.31 -0.14; O -2.49 -0.85 1.48; In -2.09 -1.12 -1.86; In 3.09 -0.55 -0.66; O 1.89 -0.78 -2.52; In 1.94 2.65 0.16; O 2.16 1.87 -1.77; O -0.84 -0.02 -3.28", "imaginary_wavenumber_cm⁻¹": 343}, "end": {"hydrogen_is": "H₂", "hydrogen": [{"nearest_O_Å": 2.368, "its_metals": "Ga at 2.13 Å (5 O)", "other_H_Å": 0.749, "Bader_charge_e": -0.02}, {"nearest_O_Å": 2.312, "its_metals": "Ga at 2.04 Å (5 O)", "other_H_Å": 0.749, "Bader_charge_e": -0.02}], "trapped_electrons": {"of_the_highest_filled_level": "In with 3 O has 27% (and gains 0.85 e), In with 5 O has 8% (and gains 0.22 e)", "closest_of_those_metals": "In–In at 2.92 Å, against 3.17 in the perfect film"}}, "end_over_the_start_eV": {"r²SCAN": 0.13, "HSE06": 0.16, "DD-PBE0": 0.19, "HISS": 0.39, "HSE06, relaxed": 0.16}, "barrier_eV": {"r²SCAN": 0.9, "HSE06": 1.01, "DD-PBE0": 1.04, "HISS": 1.19, "HSE06, relaxed": 1.02}, "barrier's_range_across_methods": {"eV": 0.29, "percent_of_their_mean": 28}, "zero-point_change_eV": -0.04, "rates": {"100 °C": {"prefactor_THz": 8.1, "log10_of_the_rate_per_second": {"HSE06": -0.8, "DD-PBE0": -1.2, "HISS": -3.2, "HSE06, relaxed": -0.9}, "range_in_decades": 2.4, "H's_rate_over_D's": 1.4}, "250 °C": {"prefactor_THz": 6.4, "log10_of_the_rate_per_second": {"HSE06": 3.0, "DD-PBE0": 2.8, "HISS": 1.3, "HSE06, relaxed": 2.9}, "range_in_decades": 1.7, "H's_rate_over_D's": 1.3}, "400 °C": {"prefactor_THz": 5.8, "log10_of_the_rate_per_second": {"HSE06": 5.2, "DD-PBE0": 5.0, "HISS": 3.8, "HSE06, relaxed": 5.1}, "range_in_decades": 1.3, "H's_rate_over_D's": 1.2}}, "notes": ["At the saddle, in r²SCAN, the highest filled level lies over the conduction edge or within 0.3 eV of it, so in a larger cell the band may take its electrons.", "At the end, in r²SCAN, the highest filled level lies over the conduction edge or within 0.3 eV of it, so in a larger cell the band may take its electrons."]}]}], "note_on_the_runs": "A run of rough relaxations has up to four, with the time of all and the steps of the longest.", "run_times": ["rough r²SCAN relaxations of a search, in our DFT code, 8 runs (169 atoms): 255 to 842 s each on 8 vCPUs (AMD EPYC).", "rough r²SCAN bands, with their saddles and descents, in our DFT code, 15 runs (169 atoms): 102 to 1,994 s each on 8 vCPUs (AMD EPYC, Intel Xeon).", "r²SCAN saddle search and single point, in our DFT code, 4 runs (169 atoms): 193 to 562 s each on 8 vCPUs (AMD EPYC).", "single points in HSE06, DD-PBE0, HISS, with the search for lower states, in our DFT code, 6 runs (169 atoms): 38 to 104 s each on one H200.", "HSE06 saddle search and single point, in our DFT code, 3 runs (169 atoms): 27 to 34 s each on one H200.", "r²SCAN relaxation and single point, in our DFT code, 3 runs (169 atoms): 160 to 190 s each on 8 vCPUs (AMD EPYC).", "HSE06 relaxation and single point, in our DFT code, 3 runs (169 atoms): 21 to 24 s each on one H200.", "the whole cell's rough r²SCAN force constants, by finite differences, in our DFT code, 3 runs (169 atoms): 159 to 168 s each on one H200.", "the whole cell's rough r²SCAN force constants, by finite differences, in our DFT code (169 atoms): 201 s on one H100."]}